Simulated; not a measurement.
{"formula": "CaPt12B6", "space_group": "R-3m", "property": "Bader charges", "method": {"name": "r²SCAN, with Bader's analysis of the density", "program": "our DFT code", "known_error": "In our tests on over 100 crystals, our DFT code's and VASP's mean charges of an element differed by 0.01 e in the median, and by about 0.3 e at most, in perchlorates, where our DFT code's match a calculation with all the electrons."}, "notes": ["A Bader charge is not an oxidation state: in a salt it's usually smaller, and in an alloy it also counts how the atoms share the space.", "Our own script averages the atoms' charges, and gives any maximum of the density on a bond between two like atoms of a non-metal or metalloid to those atoms.", "Electrons between the atoms, as in an electride, count as an atom's unless the density has a maximum there.", "The values leave out spin–orbit coupling."], "structure": {"cell": {"a": 11.011, "c": 7.975}, "sites": [["Ca", "3a", 0, 0, 0], ["Pt", "18g", 0.3764, 0, 0.5], ["Pt", "18h", 0.0959, 0.9041, 0.3738], ["B", "18h", 0.1188, 0.8812, 0.668]], "relaxed_in": "r²SCAN", "starting_structure": "a guess, made by putting other elements into another crystal's structure, and relaxing or resizing it with learned potentials"}, "values": {"mean_charges_e": {"Ca": 1.61, "Pt": -0.36, "B": 0.45}, "mean_basin_volumes_Å3": {"Ca": 15.8, "Pt": 18.6, "B": 6.7}}, "ground_state": {"method": "r²SCAN", "program": "our DFT code", "energy_above_hull_meV_per_atom": 131, "magnetic_order": "none"}, "run_times": {"this_property": ["Our DFT code, r²SCAN single point with Bader charges (19 atoms, 7×7×7 k-mesh): 29 s on 16 vCPUs (Intel Xeon)."]}}